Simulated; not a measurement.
{"formula": "RbOH·3H2O", "space_group": "P2_1/c", "property": "Bader charges", "method": {"name": "r²SCAN+rVV10, with Bader's analysis of the density", "program": "our DFT code", "known_error": "In our tests on over 100 crystals, our DFT code's and VASP's mean charges of an element differed by 0.01 e in the median, and by about 0.3 e at most, in perchlorates, where our DFT code's match a calculation with all the electrons."}, "notes": ["Sites are numbered by element in the order of the structure's list, and are given only where an element's atoms differ by 0.05 e or more.", "A Bader charge is not an oxidation state: in a salt it's usually smaller, and in an alloy it also counts how the atoms share the space.", "Our own script averages the atoms' charges, and gives any maximum of the density on a bond between two like atoms of a non-metal or metalloid to those atoms.", "The remaining notes are on the crystal's structure and ground state.", "The gap in r²SCAN+rVV10 is typically 20 to 30% too narrow, by our tests."], "caution": "The crystal's structure or ground state is in some doubt; see the notes after the results.", "values": {"mean_charges_e": {"Rb": 0.9, "O": -1.31, "H": 0.62}, "charges_of_unlike_sites_e": {"H1": 0.62, "H2": 0.62, "H3": 0.58, "H4": 0.63, "H5": 0.62, "H6": 0.64, "H7": 0.63}, "mean_basin_volumes_Å3": {"Rb": 27.4, "O": 18.8, "H": 1.7}}, "structure": {"cell": {"a": 7.993, "b": 5.637, "c": 12.22, "beta": 123.58}, "sites": [["Rb", "4e", 0.1702, 0.1535, 0.2429], ["O", "4e", 0.0335, 0.7044, 0.1158], ["O", "4e", 0.2643, 0.6894, 0.4235], ["O", "4e", 0.309, 0.4488, 0.1015], ["O", "4e", 0.4894, 0.0524, 0.1516], ["H", "4e", 0.0929, 0.1611, 0.4677], ["H", "4e", 0.1383, 0.6211, 0.1111], ["H", "4e", 0.3249, 0.5546, 0.0453], ["H", "4e", 0.3316, 0.6058, 0.5083], ["H", "4e", 0.3447, 0.6429, 0.3882], ["H", "4e", 0.421, 0.286, 0.6311], ["H", "4e", 0.4405, 0.5237, 0.2511]], "relaxed_in": "r²SCAN+rVV10", "starting_structure": "a guess, made by putting other elements into another crystal's structure, and relaxing or resizing it with learned potentials"}, "ground_state": {"method": "r²SCAN+rVV10", "program": "our DFT code", "energy_above_hull_meV_per_atom": 5, "magnetic_order": "none"}, "notes_on_the_results": {"notes": ["The remaining notes are on the crystal's structure and ground state.", "The crystal's relaxation moved far from the starting structure."]}, "run_times": {"this_property": ["Our DFT code, r²SCAN+rVV10 single point with Bader charges (48 atoms, 90 k-points): 13 s on 16 vCPUs (AMD EPYC)."]}}